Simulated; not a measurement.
{"material": "P2/c Lu₂WO₆(100) on P6₃mc AlN(11-20)", "family": "junctions of semiconductors and insulators", "design": {"substrate": "AlN", "film": "Lu2WO6", "fit": 1}, "method": "One abrupt interface between two stoichiometric slabs in vacuum, at 0 K, with the film strained to the substrate. Indices are on the axes of each space group's standard setting. Each crystal was relaxed beforehand in r²SCAN+rVV10 in VASP. The learned potential PET-MAD ranked its faces and endings, and with D3 chose the arrangement, and but for magnetic metals and some other magnets set the film's thinning and inner displacements and each slab's far face, which DFT holds as they are. r²SCAN+rVV10 in our DFT code (PAW, 480 eV, dipole correction) relaxed up to 6 Å on each side of the interface, and the same atoms of each slab alone, for up to three pairs of endings. The values are those of the pair with the highest work of separation less the cost of its two cuts, which is the potential's less what the bare slabs gain in DFT. Band edges are those of the unstrained bulk crystals in HSE06, plus any spin–orbit shift from r²SCAN in VASP, lined up by the atoms' potentials in each slab's middle, and followed to the interface along any field there.", "check_against_measurements": {"summary": "The valence offsets were compared with published measurements on 103 pairs, whatever face was measured, and the conduction offsets on 40, many of them derived from measured gaps. They were 0.91 and 0.93 eV off (root mean square). Half of the valence offsets were within 0.38 eV, but 19 missed by over 1 eV, and the worst by 3.9 eV. Sorted afterwards, those with a face that is said to be made neutral by a partly filled plane, or with a warning of a field, did no better than predicting no change, and those with a gap of over 6 eV were about 1.2 eV off. The work and the dipole are unchecked. About a fifth of the library was added after this comparison: most of its magnets, ordered alloys and semimetals, every crystal of over 24 atoms, and those with Pr, Nd or a noble gas.", "properties": {"valence offset": {"bar": "missed, with a mean error in a change of 0.92 eV, against a bar of 0.35 and 1.76 for predicting no change", "least_change_taken_as_resolved": "0.95 eV"}, "conduction offset": {"bar": "missed, with a mean error in a change of 0.70 eV, against a bar of 0.35 and 1.42 for predicting no change", "least_change_taken_as_resolved": "0.95 eV"}}}, "known_limit": "Where our DFT code holds a lanthanide's 4f shell in the core, it uses pslibrary's PAW files with an added f projector. That projector was set by agreement with VASP, so a repeat in VASP isn't wholly independent.", "warnings": ["The 4f electrons of Lu are held in the core, as for a trivalent atom, by pslibrary's PAW files with an added f projector that was set by agreement with VASP.", "Only those faces of Lu₂WO₆ that have small cells were tried, so it may have one of lower energy.", "Nothing tests how far the two crystals would react in time, or whether this interface could be grown. Other faces, endings or oxygen contents can give very different values."], "caution": "Some of these results are doubtful; see the notes after them.", "substrate": {"formula": "AlN", "space_group": "P6_3mc", "lattice_lengths_A": [3.102, 3.102, 4.972], "face": "(11-20)", "cells_in_the_ending": 1, "outer_planes_before_relaxing": "Al₂N₂, Al₂N₂ at 1.6 Å", "on_the_relaxed_bare_face": "each element's outermost atom lies at a depth of 0.0 Å for N and 0.2 Å for Al", "hse06_gap_eV": 5.64, "r2scan_rvv10_gap_without_spin_orbit_coupling_eV": 4.88, "spin_orbit_coupling_included": false, "bare_ionisation_energy_eV": 6.85, "bare_electron_affinity_eV": 1.2}, "film": {"formula": "Lu2WO6", "space_group": "P2/c", "lattice_lengths_A": [7.454, 5.209, 11.105], "face": "(100)", "cells_in_the_ending": 1, "outer_planes_before_relaxing": "LuO₂, O₂ at 1.1 Å, W₂O₂ at 1.7 Å, Lu₂O₂ at 2.2 Å (the cut goes through a plane of Lu₂O₄, and leaves it partly filled, with LuO₂)", "on_the_relaxed_bare_face": "each element's outermost atom lies at a depth of 0.0 Å for O, 0.5 Å for Lu and 1.5 Å for W", "note": "The lattice lengths are the unstrained crystal's, and the bare levels the strained film's.", "hse06_gap_eV": 4.74, "r2scan_rvv10_gap_without_spin_orbit_coupling_eV": 3.73, "spin_orbit_coupling_included": true, "bare_ionisation_energy_eV": 7.37, "bare_electron_affinity_eV": 2.63}, "fit": "1 cell of Lu₂WO₆(100) on 2 of AlN(11-20), with [010] along [0001], in 53.4 Å² and 204 atoms; the film is strained by −3.2% and −4.5% in the plane and +3.7% along its normal", "values": {"valence_offset_eV": -2.61, "conduction_offset_eV": -3.51, "work_of_separation_J_per_m2": 1.56, "shortest_distance_across_A": 1.88, "interface_dipole_eV": -2.08, "alignment": "staggered (type II), with the lower conduction edge in Lu₂WO₆ and the higher valence edge in AlN"}, "standard_errors": {}, "definitions": {"valence_offset_eV": "The film's valence edge less the substrate's.", "conduction_offset_eV": "The film's conduction edge less the substrate's.", "work_of_separation_J_per_m2": "The energy to part the interface into two relaxed slabs, with the film still strained.", "shortest_distance_across_A": "The shortest distance between an atom of the substrate and one of the film.", "interface_dipole_eV": "How far joining raises the film's levels against the substrate's, from where a common vacuum level puts them."}, "search": ["the learned potential PET-MAD, with D3's dispersion, relaxed 32 placings of 2 pairs of endings, and has a work of separation of 1.67 J/m² for this one", "AlN ends, before relaxing and in one cell of its face, in Al₂N₂, Al₂N₂ at 1.6 Å", "Lu₂WO₆ ends, before relaxing and in one cell of its face, in LuO₂, O₂ at 1.1 Å, W₂O₂ at 1.7 Å, Lu₂O₂ at 2.2 Å (the cut goes through a plane of Lu₂O₄, and leaves it partly filled, with LuO₂)"], "other_endings": ["in the same DFT with Lu₂WO₆ ending in another arrangement of the same planes, which ranks 0.01 J/m² behind: valence offset −2.61 eV, conduction offset −3.51 eV, dipole −2.08 eV and work of separation 1.55 J/m², with a bare ionisation energy of 7.37 eV for Lu₂WO₆ and O–Al nearest across (its joined cell's furthest atom, of O, moved 1.02 Å; less sure, for a rearranged bare slab)", "another pair of endings ties with the first, in this ranking or in the potential's alone, so its values could have come first"], "bonding": "shortest distance across 1.88 Å (O–Al, the film's atom first); contacts within 1.17 times their covalent radii and 0.7 Å of both atoms' shortest: O–Al 7.5 per nm² at 1.88–2.13 Å, Lu–N 3.7 per nm² at 2.27–2.45 Å, Lu–Al 1.9 per nm² at 2.61 Å", "structure": {"cell_A": [[4.972, 0.0, 0.0], [0.0, 10.744, 0.0], [0.0, 0.0, 56.0]], "symbols": "Al Al N N Al Al N N Al Al N N Al Al N N Al Al N N Al Al N N Al Al N N Al Al N N Al Al N N Al Al N N Al Al N N Al Al N N Al Al N N Al Al N N Al Al N N Al Al N N Al Al N N Al Al N N Al Al N N Al Al N N Al Al N N Al Al N N Al Al N N Al Al N N O Lu O O O O O W W O O Lu Lu O O O O Lu Lu O O O O Lu Lu O O W W O O O O O O Lu Lu O O O O O O W W O O Lu Lu O O O O Lu Lu O O O O Lu Lu O O W W O O O O O O Lu Lu O O O O O O W W O O Lu Lu O O O O Lu Lu O O O O Lu Lu O O W W O O O O O Lu O", "substrate_atoms": 96, "positions_from_the_learned_potential_A": [[4.87, 0.73, 7.68], [2.38, 4.64, 7.67], [3.11, 0.9, 7.51], [0.62, 4.48, 7.51], [0.0, 3.57, 8.99], [2.49, 1.8, 8.99], [3.08, 3.58, 9.02], [0.59, 1.79, 9.03], [4.96, 0.89, 10.6], [2.48, 4.48, 10.6], [3.06, 0.91, 10.58], [0.58, 4.47, 10.58], [4.96, 3.58, 12.14], [2.48, 1.79, 12.14], [3.07, 3.58, 12.13], [0.58, 1.79, 12.13], [4.96, 0.9, 13.68], [2.48, 4.48, 13.68], [3.07, 0.9, 13.68], [0.58, 4.48, 13.68], [4.96, 3.58, 15.23], [2.48, 1.79, 15.23], [3.07, 3.58, 15.23], [0.58, 1.79, 15.23], [4.96, 0.9, 16.78], [2.48, 4.48, 16.78], [3.07, 0.9, 16.78], [0.58, 4.48, 16.78], [4.96, 3.58, 18.34], [2.48, 1.79, 18.34], [3.07, 3.58, 18.34], [0.58, 1.79, 18.34], [4.96, 0.89, 19.88], [2.48, 4.48, 19.89], [3.06, 0.88, 19.86], [0.58, 4.48, 19.87], [4.96, 3.58, 21.41], [2.45, 1.78, 21.38], [3.06, 3.57, 21.43], [0.55, 1.79, 21.43], [4.87, 0.89, 23.0], [2.51, 4.47, 23.02], [3.0, 0.85, 22.9], [0.62, 4.53, 22.93], [4.96, 3.66, 24.37], [2.2, 1.78, 24.26], [3.06, 3.43, 24.52], [0.41, 1.88, 24.48], [4.87, 6.11, 7.68], [2.38, 10.01, 7.67], [3.11, 6.27, 7.51], [0.62, 9.85, 7.51], [0.0, 8.94, 8.99], [2.49, 7.18, 8.99], [3.08, 8.95, 9.02], [0.59, 7.16, 9.03], [4.96, 6.26, 10.6], [2.48, 9.85, 10.6], [3.06, 6.28, 10.58], [0.58, 9.84, 10.58], [4.96, 8.95, 12.14], [2.48, 7.17, 12.14], [3.07, 8.95, 12.13], [0.58, 7.16, 12.13], [4.96, 6.27, 13.68], [2.48, 9.85, 13.68], [3.07, 6.27, 13.68], [0.58, 9.85, 13.68], [4.96, 8.95, 15.23], [2.48, 7.16, 15.23], [3.07, 8.95, 15.23], [0.58, 7.16, 15.23], [4.96, 6.27, 16.78], [2.48, 9.85, 16.78], [3.07, 6.27, 16.78], [0.58, 9.85, 16.78], [4.96, 8.95, 18.34], [2.48, 7.16, 18.34], [3.07, 8.95, 18.34], [0.58, 7.16, 18.34], [4.97, 6.27, 19.89], [2.48, 9.83, 19.9], [3.07, 6.26, 19.87], [0.58, 9.85, 19.89], [0.01, 8.96, 21.47], [2.5, 7.15, 21.44], [3.08, 8.94, 21.44], [0.61, 7.18, 21.41], [0.05, 6.33, 23.0], [2.49, 9.79, 23.06], [3.13, 6.22, 22.96], [0.59, 9.89, 23.04], [0.03, 8.87, 24.54], [2.53, 7.2, 24.48], [3.19, 8.9, 24.53], [0.73, 7.2, 24.45], [3.22, 3.15, 48.49], [2.2, 1.25, 48.2], [3.89, 0.23, 48.25], [1.33, 9.98, 47.66], [0.09, 4.86, 47.62], [0.51, 2.19, 46.91], [0.29, 7.56, 46.59], [1.67, 8.75, 46.41], [4.13, 3.49, 46.99], [2.76, 7.25, 46.33], [2.97, 1.75, 46.23], [1.28, 5.66, 46.04], [4.49, 0.29, 46.27], [2.85, 4.27, 45.9], [3.06, 9.62, 45.5], [0.65, 9.41, 44.98], [0.25, 4.01, 45.04], [1.77, 2.56, 44.62], [4.09, 7.88, 44.58], [0.21, 1.11, 44.15], [0.7, 6.49, 44.13], [3.09, 6.24, 43.51], [2.77, 0.91, 43.45], [4.56, 4.76, 43.13], [1.36, 10.2, 43.05], [3.07, 3.26, 42.99], [2.81, 8.61, 42.95], [4.14, 1.64, 42.45], [1.75, 7.01, 42.45], [0.31, 8.23, 42.42], [0.6, 2.85, 42.41], [4.72, 0.03, 41.8], [1.16, 5.4, 41.8], [3.62, 5.01, 40.94], [2.26, 10.37, 40.94], [2.01, 3.52, 40.83], [3.88, 8.89, 40.83], [2.26, 7.42, 40.73], [3.62, 2.04, 40.73], [1.16, 1.64, 39.87], [4.72, 7.01, 39.87], [0.6, 4.19, 39.25], [0.31, 9.56, 39.25], [1.75, 0.03, 39.21], [4.13, 5.41, 39.21], [2.8, 9.16, 38.7], [3.08, 3.78, 38.71], [1.35, 7.61, 38.58], [4.53, 2.24, 38.58], [2.76, 6.12, 38.18], [3.12, 0.75, 38.19], [0.7, 0.54, 37.53], [0.21, 5.91, 37.53], [1.76, 4.45, 37.1], [4.12, 9.82, 37.1], [0.21, 2.99, 36.67], [0.7, 8.36, 36.66], [3.12, 8.16, 36.01], [2.76, 2.78, 36.01], [4.53, 6.66, 35.62], [1.36, 1.29, 35.62], [3.07, 5.12, 35.48], [2.81, 10.49, 35.49], [4.14, 3.5, 34.98], [1.75, 8.87, 34.98], [0.31, 10.09, 34.95], [0.6, 4.71, 34.95], [4.72, 1.89, 34.33], [1.16, 7.26, 34.33], [3.62, 6.86, 33.47], [2.26, 1.49, 33.47], [2.01, 5.38, 33.37], [3.88, 0.01, 33.37], [2.26, 9.28, 33.26], [3.62, 3.9, 33.26], [1.16, 3.5, 32.4], [4.72, 8.87, 32.4], [0.58, 6.04, 31.75], [0.34, 0.64, 31.76], [1.75, 1.9, 31.76], [4.13, 7.27, 31.77], [2.83, 0.27, 31.2], [3.05, 5.64, 31.21], [1.34, 9.49, 31.1], [4.54, 4.12, 31.09], [2.81, 8.05, 30.72], [3.04, 2.68, 30.66], [0.64, 2.39, 30.11], [0.24, 7.85, 30.07], [1.72, 6.39, 29.66], [4.15, 0.93, 29.65], [0.36, 4.84, 29.15], [0.67, 10.2, 29.04], [2.95, 9.78, 28.07], [3.22, 4.11, 27.73], [4.6, 8.48, 28.1], [1.4, 3.23, 28.29], [3.34, 6.7, 28.32], [2.76, 1.54, 28.16], [4.31, 5.58, 27.15], [1.68, 0.05, 27.27], [0.39, 1.44, 27.55], [0.74, 6.74, 27.44], [0.35, 4.12, 26.28], [0.61, 9.61, 26.35], [3.39, 6.16, 25.77], [3.87, 2.37, 26.39], [2.51, 0.76, 25.78]], "relaxed_positions_A": [[4.87, 0.73, 7.68], [2.38, 4.64, 7.67], [3.11, 0.9, 7.51], [0.62, 4.48, 7.51], [0.0, 3.57, 8.99], [2.49, 1.8, 8.99], [3.08, 3.58, 9.02], [0.59, 1.79, 9.03], [4.96, 0.89, 10.6], [2.48, 4.48, 10.6], [3.06, 0.91, 10.58], [0.58, 4.47, 10.58], [4.96, 3.58, 12.14], [2.48, 1.79, 12.14], [3.07, 3.58, 12.13], [0.58, 1.79, 12.13], [4.96, 0.9, 13.68], [2.48, 4.48, 13.68], [3.07, 0.9, 13.68], [0.58, 4.48, 13.68], [4.96, 3.58, 15.23], [2.48, 1.79, 15.23], [3.07, 3.58, 15.23], [0.58, 1.79, 15.23], [4.96, 0.9, 16.78], [2.48, 4.48, 16.78], [3.07, 0.9, 16.78], [0.58, 4.48, 16.78], [4.96, 3.58, 18.34], [2.48, 1.79, 18.34], [3.07, 3.58, 18.34], [0.58, 1.79, 18.34], [4.96, 0.89, 19.88], [2.48, 4.48, 19.89], [3.07, 0.88, 19.87], [0.59, 4.48, 19.88], [4.96, 3.58, 21.41], [2.46, 1.77, 21.39], [3.07, 3.57, 21.45], [0.56, 1.78, 21.45], [4.88, 0.89, 23.01], [2.52, 4.47, 23.02], [3.01, 0.85, 22.93], [0.63, 4.52, 22.94], [4.96, 3.63, 24.35], [2.22, 1.79, 24.27], [3.08, 3.43, 24.55], [0.43, 1.87, 24.53], [4.87, 6.11, 7.68], [2.38, 10.01, 7.67], [3.11, 6.27, 7.51], [0.62, 9.85, 7.51], [0.0, 8.94, 8.99], [2.49, 7.18, 8.99], [3.08, 8.95, 9.02], [0.59, 7.16, 9.03], [4.96, 6.26, 10.6], [2.48, 9.85, 10.6], [3.06, 6.28, 10.58], [0.58, 9.84, 10.58], [4.96, 8.95, 12.14], [2.48, 7.17, 12.14], [3.07, 8.95, 12.13], [0.58, 7.16, 12.13], [4.96, 6.27, 13.68], [2.48, 9.85, 13.68], [3.07, 6.27, 13.68], [0.58, 9.85, 13.68], [4.96, 8.95, 15.23], [2.48, 7.16, 15.23], [3.07, 8.95, 15.23], [0.58, 7.16, 15.23], [4.96, 6.27, 16.78], [2.48, 9.85, 16.78], [3.07, 6.27, 16.78], [0.58, 9.85, 16.78], [4.96, 8.95, 18.34], [2.48, 7.16, 18.34], [3.07, 8.95, 18.34], [0.58, 7.16, 18.34], [4.97, 6.28, 19.89], [2.48, 9.83, 19.9], [3.08, 6.26, 19.88], [0.58, 9.85, 19.9], [0.01, 8.96, 21.47], [2.5, 7.15, 21.45], [3.08, 8.94, 21.46], [0.61, 7.18, 21.43], [0.05, 6.32, 23.02], [2.5, 9.78, 23.08], [3.13, 6.23, 22.98], [0.6, 9.87, 23.06], [0.01, 8.85, 24.53], [2.51, 7.21, 24.48], [3.17, 8.9, 24.57], [0.7, 7.17, 24.51], [3.27, 3.2, 48.44], [2.26, 1.29, 48.14], [3.94, 0.27, 48.2], [1.39, 10.03, 47.6], [0.15, 4.9, 47.57], [0.56, 2.23, 46.86], [0.34, 7.6, 46.54], [1.72, 8.8, 46.36], [4.18, 3.53, 46.94], [2.82, 7.3, 46.27], [3.02, 1.8, 46.18], [1.34, 5.71, 45.99], [4.54, 0.34, 46.22], [2.9, 4.31, 45.85], [3.12, 9.66, 45.45], [0.71, 9.46, 44.92], [0.3, 4.06, 44.99], [1.82, 2.6, 44.57], [4.14, 7.93, 44.52], [0.26, 1.16, 44.1], [0.75, 6.54, 44.08], [3.14, 6.28, 43.46], [2.82, 0.96, 43.4], [4.61, 4.81, 43.07], [1.41, 10.24, 43.0], [3.12, 3.31, 42.93], [2.86, 8.66, 42.9], [4.19, 1.68, 42.39], [1.8, 7.05, 42.39], [0.36, 8.27, 42.36], [0.65, 2.9, 42.36], [4.78, 0.07, 41.74], [1.21, 5.45, 41.74], [3.67, 5.05, 40.88], [2.31, 10.42, 40.88], [2.06, 3.56, 40.78], [3.93, 8.94, 40.78], [2.31, 7.46, 40.67], [3.67, 2.08, 40.67], [1.21, 1.68, 39.82], [4.77, 7.06, 39.81], [0.66, 4.24, 39.2], [0.36, 9.6, 39.19], [1.8, 0.08, 39.16], [4.19, 5.45, 39.16], [2.86, 9.2, 38.65], [3.13, 3.83, 38.65], [1.41, 7.65, 38.53], [4.58, 2.28, 38.53], [2.81, 6.16, 38.13], [3.18, 0.79, 38.13], [0.75, 0.58, 37.48], [0.26, 5.95, 37.48], [1.82, 4.49, 37.04], [4.17, 9.87, 37.04], [0.27, 3.04, 36.61], [0.75, 8.41, 36.61], [3.18, 8.2, 35.96], [2.81, 2.83, 35.96], [4.58, 6.71, 35.56], [1.41, 1.33, 35.56], [3.13, 5.16, 35.43], [2.86, 10.53, 35.43], [4.19, 3.54, 34.93], [1.8, 8.91, 34.93], [0.36, 10.13, 34.9], [0.65, 4.76, 34.89], [4.78, 1.93, 34.28], [1.21, 7.3, 34.28], [3.67, 6.91, 33.42], [2.31, 1.53, 33.42], [2.06, 5.42, 33.31], [3.93, 0.05, 33.31], [2.31, 9.32, 33.21], [3.67, 3.94, 33.21], [1.21, 3.54, 32.35], [4.77, 8.92, 32.34], [0.64, 6.07, 31.73], [0.39, 0.67, 31.74], [1.8, 1.94, 31.7], [4.18, 7.31, 31.7], [2.87, 0.31, 31.17], [3.12, 5.68, 31.17], [1.38, 9.54, 31.05], [4.61, 4.17, 31.04], [2.84, 8.09, 30.68], [3.13, 2.71, 30.64], [0.69, 2.42, 30.08], [0.29, 7.87, 30.06], [1.78, 6.44, 29.61], [4.18, 0.97, 29.59], [0.45, 4.88, 29.17], [0.71, 10.23, 29.07], [3.02, 9.87, 28.15], [3.27, 4.16, 27.76], [4.62, 8.54, 28.11], [1.44, 3.29, 28.25], [3.4, 6.76, 28.32], [2.78, 1.62, 28.16], [4.35, 5.63, 27.12], [1.72, 0.09, 27.29], [0.4, 1.47, 27.57], [0.77, 6.8, 27.47], [0.38, 4.12, 26.33], [0.66, 9.63, 26.41], [3.36, 6.16, 25.79], [3.9, 2.4, 26.4], [2.57, 0.77, 25.81]], "largest_force_eV_per_A": 0.03}, "notes_on_the_results": {"warnings": ["In the slab of Lu₂WO₆, the elements' potentials have shifted from the bulk's by amounts that differ by 0.37 eV, and their mean places its edges.", "Lu₂WO₆'s bare levels, and so the dipole, are those of its partly filled plane, and may be far from a real surface's. So may the line-up, where the crystals hardly bond.", "The joined cell has rearranged, moving an atom of O in Lu₂WO₆ by 3.0 Å, and another search could end elsewhere.", "The crystals have begun to react or mix, and the values include that. These atoms have lost at least half of their shortest bonds to their own crystal, and are bonded to the other: 1 O of Lu₂WO₆ (from Lu to Al).", "Alone, the slab of Lu₂WO₆ has rearranged, moving an atom of O by 1.2 Å. Its bare levels are that slab's, and the work is measured against it."]}, "run_times": ["structure search with the learned potential PET-MAD and D3 (204 atoms): 899 s on 16 vCPUs (AMD EPYC).", "r²SCAN+rVV10 potentials and edges of a bulk crystal in our DFT code (4 atoms): 4 s on 16 vCPUs (AMD EPYC).", "HSE06 band edges of a bulk crystal in our DFT code (4 atoms): 8 s on 16 vCPUs (Intel Xeon).", "r²SCAN+rVV10 potentials and edges of a bulk crystal in our DFT code (36 atoms): 31 s on 16 vCPUs (AMD EPYC).", "HSE06 band edges of a bulk crystal in our DFT code (36 atoms): 98 s on 60 vCPUs (AMD EPYC).", "r²SCAN+rVV10 relaxation of a slab in our DFT code, 5 runs (108 to 204 atoms): 368 to 5,662 s each on 16 vCPUs (AMD EPYC, Intel Xeon).", "r²SCAN+rVV10 single point of a slab in our DFT code, 4 runs (108 to 204 atoms): 105 to 2,129 s each on 16 vCPUs (AMD EPYC, Intel Xeon).", "r²SCAN+rVV10 relaxation of a slab in our DFT code (96 atoms): 33 s on 16 vCPUs (AMD EPYC).", "r²SCAN+rVV10 single point of a slab in our DFT code (96 atoms): 16 s on 16 vCPUs (AMD EPYC)."]}